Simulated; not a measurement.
{"material": "P-3m1 MgBe₂N₂(0001) on Pnma LaInO₃(110)", "family": "junctions of semiconductors and insulators", "design": {"substrate": "LaInO3", "film": "MgBe2N2", "fit": 1}, "method": "One abrupt interface between two stoichiometric slabs in vacuum, at 0 K, with the film strained to the substrate. Indices are on the axes of each space group's standard setting. Each crystal was relaxed beforehand in r²SCAN+rVV10 in VASP. The learned potential PET-MAD ranked its faces and endings, and with D3 chose the arrangement, and but for magnetic metals and some other magnets set the film's thinning and inner displacements and each slab's far face, which DFT holds as they are. r²SCAN+rVV10 in our DFT code (PAW, 480 eV, dipole correction) relaxed up to 6 Å on each side of the interface, and the same atoms of each slab alone, for up to three pairs of endings. The values are those of the pair with the highest work of separation less the cost of its two cuts, which is the potential's less what the bare slabs gain in DFT. Band edges are those of the unstrained bulk crystals in HSE06, plus any spin–orbit shift from r²SCAN in VASP, lined up by the atoms' potentials in each slab's middle, and followed to the interface along any field there.", "check_against_measurements": {"summary": "The valence offsets were compared with published measurements on 103 pairs, whatever face was measured, and the conduction offsets on 40, many of them derived from measured gaps. They were 0.91 and 0.93 eV off (root mean square). Half of the valence offsets were within 0.38 eV, but 19 missed by over 1 eV, and the worst by 3.9 eV. Sorted afterwards, those with a face that is said to be made neutral by a partly filled plane, or with a warning of a field, did no better than predicting no change, and those with a gap of over 6 eV were about 1.2 eV off. The work and the dipole are unchecked. About a fifth of the library was added after this comparison: most of its magnets, ordered alloys and semimetals, every crystal of over 24 atoms, and those with Pr, Nd or a noble gas.", "properties": {"valence offset": {"bar": "missed, with a mean error in a change of 0.92 eV, against a bar of 0.35 and 1.76 for predicting no change", "least_change_taken_as_resolved": "0.95 eV"}, "conduction offset": {"bar": "missed, with a mean error in a change of 0.70 eV, against a bar of 0.35 and 1.42 for predicting no change", "least_change_taken_as_resolved": "0.95 eV"}}}, "warnings": ["Nothing tests how far the two crystals would react in time, or whether this interface could be grown. Other faces, endings or oxygen contents can give very different values."], "caution": "Some of these results are doubtful; see the notes after them.", "substrate": {"formula": "LaInO3", "space_group": "Pnma", "lattice_lengths_A": [5.941, 8.227, 5.723], "face": "(110)", "cells_in_the_ending": 1, "outer_planes_before_relaxing": "O₂, LaO at 0.6 Å, In₂ at 1.4 Å, LaO at 2.2 Å (the cut goes through a plane of LaO₃, and leaves it partly filled, with O₂)", "on_the_relaxed_bare_face": "each element's outermost atom lies at a depth of 0.0 Å for O, 0.4 Å for La and 1.3 Å for In", "hse06_gap_eV": 4.35, "r2scan_rvv10_gap_without_spin_orbit_coupling_eV": 3.51, "spin_orbit_coupling_included": true, "bare_ionisation_energy_eV": 6.92, "bare_electron_affinity_eV": 2.57}, "film": {"formula": "MgBe2N2", "space_group": "P-3m1", "lattice_lengths_A": [2.937, 2.937, 5.053], "face": "(0001)", "cells_in_the_ending": 1, "outer_planes_before_relaxing": "Be, N at 0.5 Å, Mg at 1.9 Å", "on_the_relaxed_bare_face": "each element's outermost atom lies at a depth of 0.0 Å for Be, 0.4 Å for N and 1.8 Å for Mg", "note": "The lattice lengths are the unstrained crystal's, and the bare levels the strained film's.", "hse06_gap_eV": 5.43, "r2scan_rvv10_gap_without_spin_orbit_coupling_eV": 4.77, "spin_orbit_coupling_included": false, "bare_ionisation_energy_eV": 5.1, "bare_electron_affinity_eV": -0.33}, "fit": "8 cells of MgBe₂N₂(0001) on 1 of LaInO₃(110), with [11-20] along [001], in 58.1 Å² and 240 atoms; the film is strained by −0.3% and −2.6% in the plane and +0.6% along its normal", "values": {"valence_offset_eV": 1.96, "conduction_offset_eV": 3.04, "work_of_separation_J_per_m2": 0.94, "shortest_distance_across_A": 1.65, "interface_dipole_eV": 0.15, "alignment": "staggered (type II), with the lower conduction edge in LaInO₃ and the higher valence edge in MgBe₂N₂"}, "standard_errors": {"work_of_separation_J_per_m2": 0.02, "valence_offset_eV": 0.07, "conduction_offset_eV": 0.07, "interface_dipole_eV": 0.56}, "definitions": {"valence_offset_eV": "The film's valence edge less the substrate's.", "conduction_offset_eV": "The film's conduction edge less the substrate's.", "work_of_separation_J_per_m2": "The energy to part the interface into two relaxed slabs, with the film still strained.", "shortest_distance_across_A": "The shortest distance between an atom of the substrate and one of the film.", "interface_dipole_eV": "How far joining raises the film's levels against the substrate's, from where a common vacuum level puts them.", "standard_errors": "Rough allowances for tied endings, a field in a slab, charge in r²SCAN's bands or a semimetal's gap on the k-mesh. They aren't statistical, and leave out the method's own error."}, "search": ["the learned potential PET-MAD, with D3's dispersion, relaxed 32 placings of 2 pairs of endings, and has a work of separation of 1.11 J/m² for this one", "LaInO₃ ends, before relaxing and in one cell of its face, in O₂, LaO at 0.6 Å, In₂ at 1.4 Å, LaO at 2.2 Å (the cut goes through a plane of LaO₃, and leaves it partly filled, with O₂)", "MgBe₂N₂ ends, before relaxing and in one cell of its face, in Be, N at 0.5 Å, Mg at 1.9 Å"], "other_endings": ["in the same DFT with LaInO₃ ending in La, O₂ at 0.4 Å, O at 0.8 Å, In₂ at 1.5 Å (the cut goes through a plane of LaO₄, and leaves it partly filled, with O₂), which ranks 0.01 J/m² behind: valence offset +2.10 eV, conduction offset +3.17 eV, dipole +1.27 eV and work of separation 0.91 J/m², with a bare ionisation energy of 5.92 eV for LaInO₃ and Be–O nearest across (its joined cell's furthest atom, of La, moved 0.78 Å)", "another pair of endings ties with the first, in this ranking or in the potential's alone, so its values could have come first"], "bonding": "shortest distance across 1.65 Å (Be–O, the film's atom first); contacts within 1.17 times their covalent radii and 0.7 Å of both atoms' shortest: Be–O 5.2 per nm² at 1.65–1.67 Å, Be–La 1.7 per nm² at 2.44 Å, N–La 5.2 per nm² at 2.89–3.03 Å", "structure": {"cell_A": [[5.723, 0.0, 0.0], [0.0, 10.147, 0.0], [0.0, 0.0, 53.76]], "symbols": "O O La O In In O La O O O O La O In In O La O O O O La O In In O La O O O O La O In In O La O O O O La O In In O La O O O O La O In In O La O O O O La O In In O La O O O O La O In In O La O O Be N Mg N Be Be N Mg N Be Be N Mg N Be Be N Mg N Be Be N Mg N Be Be N Mg N Be Be N Mg N Be Be N Mg N Be Be N Mg N Be Be N Mg N Be Be N Mg N Be Be N Mg N Be Be N Mg N Be Be N Mg N Be Be N Mg N Be Be N Mg N Be Be N Mg N Be Be N Mg N Be Be N Mg N Be Be N Mg N Be Be N Mg N Be Be N Mg N Be Be N Mg N Be Be N Mg N Be Be N Mg N Be Be N Mg N Be Be N Mg N Be Be N Mg N Be Be N Mg N Be Be N Mg N Be Be N Mg N Be Be N Mg N Be", "substrate_atoms": 80, "positions_from_the_learned_potential_A": [[0.67, 5.76, 7.08], [3.66, 7.59, 7.58], [2.81, 5.47, 7.5], [4.09, 3.31, 7.69], [2.74, 2.13, 8.57], [5.56, 7.08, 8.36], [1.36, 0.71, 8.88], [2.85, 8.9, 9.34], [1.98, 3.94, 9.38], [4.51, 5.69, 9.65], [1.66, 6.86, 9.66], [5.19, 8.66, 9.76], [5.44, 3.56, 9.7], [4.03, 1.36, 10.07], [0.09, 0.33, 10.7], [2.76, 5.37, 10.82], [1.78, 9.39, 11.46], [0.08, 7.26, 11.71], [0.68, 2.16, 11.67], [3.95, 3.88, 11.91], [1.1, 5.12, 12.11], [3.49, 6.89, 12.18], [2.97, 1.73, 12.25], [4.63, 9.8, 12.47], [2.86, 8.69, 13.17], [0.0, 3.62, 13.17], [1.12, 7.6, 13.83], [2.77, 5.47, 14.11], [2.21, 0.37, 14.15], [4.6, 2.17, 14.33], [1.74, 3.33, 14.41], [5.07, 5.13, 14.59], [5.63, 0.03, 14.63], [3.98, 8.05, 14.91], [0.0, 6.96, 15.57], [2.86, 1.88, 15.57], [1.74, 5.86, 16.24], [0.09, 3.74, 16.52], [0.65, 8.78, 16.56], [3.98, 0.43, 16.74], [1.12, 1.59, 16.82], [3.52, 3.39, 17.0], [2.95, 8.44, 17.04], [4.6, 6.31, 17.32], [2.86, 5.22, 17.98], [0.0, 0.14, 17.98], [1.12, 4.12, 18.65], [2.77, 2.0, 18.93], [2.21, 7.04, 18.97], [4.6, 8.84, 19.14], [1.74, 10.0, 19.23], [5.07, 1.65, 19.41], [5.63, 6.7, 19.44], [3.98, 4.57, 19.73], [0.0, 3.48, 20.39], [2.86, 8.55, 20.39], [1.75, 2.38, 21.12], [0.12, 0.31, 21.36], [0.61, 5.27, 21.4], [3.93, 7.06, 21.51], [1.09, 8.3, 21.62], [3.52, 10.01, 21.93], [2.92, 4.92, 21.8], [4.63, 2.79, 22.1], [2.95, 1.68, 22.89], [5.65, 6.87, 22.68], [1.15, 0.74, 23.6], [2.67, 8.59, 23.94], [2.35, 3.55, 23.74], [4.59, 5.36, 23.98], [1.62, 6.48, 23.87], [5.01, 8.41, 24.16], [0.02, 3.26, 24.13], [4.22, 1.4, 24.71], [5.63, 0.07, 25.25], [2.77, 5.1, 25.14], [1.38, 9.02, 25.95], [5.71, 6.8, 25.84], [0.97, 4.52, 26.02], [3.26, 6.88, 26.05], [1.36, 2.56, 46.68], [5.65, 1.71, 46.33], [5.65, 3.42, 44.88], [1.35, 2.59, 43.47], [5.65, 1.74, 43.0], [1.35, 2.59, 41.69], [5.65, 1.74, 41.22], [5.65, 3.44, 39.81], [1.35, 2.59, 38.41], [5.65, 1.74, 37.93], [1.35, 2.59, 36.61], [5.65, 1.74, 36.13], [5.65, 3.44, 34.73], [1.35, 2.59, 33.33], [5.65, 1.74, 32.85], [1.36, 2.59, 31.53], [5.64, 1.74, 31.06], [5.67, 3.46, 29.66], [1.34, 2.58, 28.21], [5.64, 1.8, 27.85], [5.65, 0.02, 46.68], [4.22, 9.32, 46.33], [4.22, 0.88, 44.88], [5.65, 0.05, 43.47], [4.22, 9.35, 43.0], [5.65, 0.05, 41.69], [4.22, 9.35, 41.22], [4.21, 0.9, 39.81], [5.65, 0.06, 38.41], [4.22, 9.35, 37.93], [5.65, 0.05, 36.61], [4.22, 9.35, 36.13], [4.21, 0.9, 34.73], [5.65, 0.06, 33.33], [4.22, 9.35, 32.85], [5.65, 0.07, 31.54], [4.22, 9.37, 31.08], [4.2, 0.93, 29.66], [5.63, 0.1, 28.04], [4.2, 9.39, 27.9], [4.22, 2.56, 46.68], [2.79, 1.71, 46.33], [2.79, 3.42, 44.88], [4.22, 2.59, 43.47], [2.79, 1.74, 43.0], [4.22, 2.59, 41.69], [2.79, 1.74, 41.22], [2.78, 3.44, 39.81], [4.21, 2.59, 38.41], [2.78, 1.74, 37.93], [4.22, 2.59, 36.61], [2.79, 1.74, 36.13], [2.78, 3.44, 34.73], [4.21, 2.59, 33.33], [2.78, 1.74, 32.85], [4.21, 2.6, 31.53], [2.78, 1.75, 31.07], [2.74, 3.45, 29.62], [4.21, 2.63, 28.2], [2.78, 1.76, 27.83], [2.79, 0.02, 46.68], [1.36, 9.32, 46.33], [1.36, 0.88, 44.88], [2.78, 0.05, 43.47], [1.35, 9.35, 43.0], [2.78, 0.05, 41.69], [1.35, 9.35, 41.22], [1.35, 0.9, 39.81], [2.78, 0.06, 38.41], [1.35, 9.35, 37.93], [2.78, 0.05, 36.61], [1.35, 9.35, 36.13], [1.35, 0.9, 34.73], [2.78, 0.06, 33.33], [1.35, 9.35, 32.85], [2.78, 0.06, 31.53], [1.35, 9.36, 31.07], [1.37, 0.89, 29.59], [2.8, 0.08, 28.23], [1.41, 9.3, 27.58], [1.36, 7.63, 46.68], [5.65, 6.79, 46.33], [5.65, 8.49, 44.88], [1.35, 7.66, 43.47], [5.65, 6.81, 43.0], [1.35, 7.67, 41.69], [5.65, 6.82, 41.22], [5.65, 8.51, 39.81], [1.35, 7.67, 38.41], [5.65, 6.82, 37.93], [1.35, 7.67, 36.61], [5.65, 6.82, 36.13], [5.65, 8.51, 34.73], [1.35, 7.67, 33.33], [5.65, 6.82, 32.85], [1.35, 7.66, 31.54], [5.65, 6.82, 31.1], [5.68, 8.58, 29.7], [1.35, 7.63, 28.3], [5.65, 6.85, 28.28], [5.65, 5.1, 46.68], [4.22, 4.25, 46.33], [4.22, 5.96, 44.88], [5.65, 5.12, 43.47], [4.22, 4.28, 43.0], [5.65, 5.13, 41.69], [4.22, 4.28, 41.22], [4.21, 5.97, 39.81], [5.65, 5.13, 38.41], [4.22, 4.28, 37.93], [5.65, 5.13, 36.61], [4.22, 4.28, 36.13], [4.21, 5.97, 34.73], [5.65, 5.13, 33.33], [4.22, 4.28, 32.85], [5.65, 5.14, 31.54], [4.21, 4.28, 31.09], [4.16, 5.97, 29.73], [5.59, 5.2, 28.35], [4.2, 4.32, 27.94], [4.22, 7.63, 46.68], [2.79, 6.79, 46.33], [2.79, 8.49, 44.88], [4.22, 7.66, 43.47], [2.79, 6.81, 43.0], [4.22, 7.67, 41.69], [2.79, 6.82, 41.22], [2.78, 8.51, 39.81], [4.21, 7.67, 38.41], [2.78, 6.82, 37.93], [4.22, 7.67, 36.61], [2.79, 6.82, 36.13], [2.78, 8.51, 34.73], [4.21, 7.67, 33.33], [2.78, 6.82, 32.85], [4.22, 7.67, 31.54], [2.78, 6.81, 31.1], [2.76, 8.5, 29.63], [4.27, 7.73, 28.35], [2.89, 6.83, 27.65], [2.79, 5.1, 46.68], [1.36, 4.25, 46.33], [1.36, 5.96, 44.88], [2.78, 5.12, 43.47], [1.35, 4.28, 43.0], [2.78, 5.13, 41.69], [1.35, 4.28, 41.22], [1.35, 5.97, 39.81], [2.78, 5.13, 38.41], [1.35, 4.28, 37.93], [2.78, 5.13, 36.61], [1.35, 4.28, 36.13], [1.35, 5.97, 34.73], [2.78, 5.13, 33.33], [1.35, 4.28, 32.85], [2.78, 5.12, 31.56], [1.36, 4.28, 31.08], [1.43, 5.94, 29.66], [2.79, 5.12, 28.23], [1.29, 4.32, 27.63]], "relaxed_positions_A": [[0.67, 5.76, 7.08], [3.66, 7.59, 7.58], [2.81, 5.47, 7.5], [4.09, 3.31, 7.69], [2.74, 2.13, 8.57], [5.56, 7.08, 8.36], [1.36, 0.71, 8.88], [2.85, 8.9, 9.34], [1.98, 3.94, 9.38], [4.51, 5.69, 9.65], [1.66, 6.86, 9.66], [5.19, 8.66, 9.76], [5.44, 3.56, 9.7], [4.03, 1.36, 10.07], [0.09, 0.33, 10.7], [2.76, 5.37, 10.82], [1.78, 9.39, 11.46], [0.08, 7.26, 11.71], [0.68, 2.16, 11.67], [3.95, 3.88, 11.91], [1.1, 5.12, 12.11], [3.49, 6.89, 12.18], [2.97, 1.73, 12.25], [4.63, 9.8, 12.47], [2.86, 8.69, 13.17], [0.0, 3.62, 13.17], [1.12, 7.6, 13.83], [2.77, 5.47, 14.11], [2.21, 0.37, 14.15], [4.6, 2.17, 14.33], [1.74, 3.33, 14.41], [5.07, 5.13, 14.59], [5.63, 0.03, 14.63], [3.98, 8.05, 14.91], [0.0, 6.96, 15.57], [2.86, 1.88, 15.57], [1.74, 5.86, 16.24], [0.09, 3.74, 16.52], [0.65, 8.78, 16.56], [3.98, 0.43, 16.74], [1.12, 1.59, 16.82], [3.52, 3.39, 17.0], [2.95, 8.44, 17.04], [4.6, 6.31, 17.32], [2.86, 5.22, 17.98], [0.0, 0.14, 17.98], [1.12, 4.12, 18.65], [2.77, 2.0, 18.93], [2.21, 7.04, 18.97], [4.6, 8.84, 19.14], [1.74, 10.0, 19.23], [5.07, 1.65, 19.41], [5.63, 6.7, 19.44], [3.98, 4.57, 19.73], [0.0, 3.48, 20.39], [2.86, 8.55, 20.39], [1.76, 2.39, 21.1], [0.11, 0.3, 21.39], [0.61, 5.29, 21.37], [3.94, 7.07, 21.5], [1.08, 8.3, 21.59], [3.52, 10.02, 21.91], [2.92, 4.92, 21.8], [4.63, 2.79, 22.09], [2.95, 1.69, 22.89], [5.65, 6.87, 22.69], [1.16, 0.75, 23.61], [2.69, 8.6, 23.94], [2.34, 3.56, 23.74], [4.59, 5.35, 23.96], [1.63, 6.49, 23.86], [5.02, 8.42, 24.17], [0.02, 3.24, 24.15], [4.24, 1.38, 24.66], [5.65, 0.06, 25.31], [2.76, 5.11, 25.13], [1.44, 8.98, 25.92], [5.72, 6.81, 25.86], [0.97, 4.53, 26.02], [3.28, 6.87, 26.05], [1.35, 2.55, 46.7], [5.65, 1.71, 46.35], [5.65, 3.41, 44.9], [1.35, 2.58, 43.49], [5.64, 1.73, 43.02], [1.35, 2.58, 41.72], [5.64, 1.73, 41.24], [5.64, 3.43, 39.84], [1.35, 2.59, 38.43], [5.64, 1.74, 37.96], [1.35, 2.58, 36.63], [5.64, 1.73, 36.16], [5.64, 3.43, 34.75], [1.35, 2.59, 33.35], [5.64, 1.74, 32.87], [1.35, 2.58, 31.55], [5.64, 1.74, 31.06], [5.66, 3.45, 29.67], [1.34, 2.58, 28.21], [5.64, 1.81, 27.82], [5.65, 0.02, 46.7], [4.22, 9.32, 46.35], [4.21, 0.88, 44.9], [5.64, 0.04, 43.49], [4.21, 9.34, 43.02], [5.64, 0.05, 41.72], [4.21, 9.35, 41.24], [4.21, 0.89, 39.84], [5.64, 0.05, 38.43], [4.21, 9.35, 37.96], [5.64, 0.05, 36.63], [4.21, 9.35, 36.16], [4.21, 0.89, 34.75], [5.64, 0.05, 33.35], [4.21, 9.35, 32.87], [5.64, 0.07, 31.56], [4.22, 9.36, 31.08], [4.18, 0.93, 29.67], [5.62, 0.1, 27.85], [4.19, 9.38, 27.88], [4.21, 2.55, 46.7], [2.78, 1.71, 46.35], [2.78, 3.41, 44.9], [4.21, 2.58, 43.49], [2.78, 1.73, 43.02], [4.21, 2.58, 41.72], [2.78, 1.73, 41.24], [2.78, 3.43, 39.84], [4.21, 2.59, 38.43], [2.78, 1.74, 37.96], [4.21, 2.58, 36.63], [2.78, 1.73, 36.16], [2.78, 3.43, 34.75], [4.21, 2.59, 33.35], [2.78, 1.74, 32.87], [4.21, 2.6, 31.55], [2.78, 1.74, 31.08], [2.74, 3.44, 29.63], [4.21, 2.62, 28.21], [2.78, 1.75, 27.83], [2.78, 0.02, 46.7], [1.35, 9.32, 46.35], [1.35, 0.88, 44.9], [2.78, 0.04, 43.49], [1.35, 9.34, 43.02], [2.78, 0.05, 41.72], [1.35, 9.35, 41.24], [1.35, 0.89, 39.84], [2.78, 0.05, 38.43], [1.35, 9.35, 37.96], [2.78, 0.05, 36.63], [1.35, 9.35, 36.16], [1.35, 0.89, 34.75], [2.78, 0.05, 33.35], [1.35, 9.35, 32.87], [2.78, 0.06, 31.55], [1.35, 9.36, 31.07], [1.38, 0.89, 29.61], [2.8, 0.07, 28.24], [1.43, 9.28, 27.56], [1.35, 7.63, 46.7], [5.65, 6.78, 46.35], [5.65, 8.49, 44.9], [1.35, 7.65, 43.49], [5.64, 6.81, 43.02], [1.35, 7.66, 41.72], [5.64, 6.81, 41.24], [5.64, 8.5, 39.84], [1.35, 7.66, 38.43], [5.64, 6.81, 37.96], [1.35, 7.66, 36.63], [5.64, 6.81, 36.16], [5.64, 8.5, 34.75], [1.35, 7.66, 33.35], [5.64, 6.81, 32.87], [1.35, 7.65, 31.56], [5.64, 6.81, 31.11], [5.67, 8.55, 29.74], [1.35, 7.63, 28.29], [5.64, 6.85, 28.3], [5.65, 5.09, 46.7], [4.22, 4.24, 46.35], [4.21, 5.95, 44.9], [5.64, 5.12, 43.49], [4.21, 4.27, 43.02], [5.64, 5.12, 41.72], [4.21, 4.27, 41.24], [4.21, 5.97, 39.84], [5.64, 5.12, 38.43], [4.21, 4.27, 37.96], [5.64, 5.12, 36.63], [4.21, 4.27, 36.16], [4.21, 5.97, 34.75], [5.64, 5.12, 33.35], [4.21, 4.27, 32.87], [5.65, 5.13, 31.56], [4.21, 4.27, 31.1], [4.15, 5.96, 29.75], [5.59, 5.19, 28.35], [4.2, 4.31, 27.95], [4.21, 7.63, 46.7], [2.78, 6.78, 46.35], [2.78, 8.49, 44.9], [4.21, 7.65, 43.49], [2.78, 6.81, 43.02], [4.21, 7.66, 41.72], [2.78, 6.81, 41.24], [2.78, 8.5, 39.84], [4.21, 7.66, 38.43], [2.78, 6.81, 37.96], [4.21, 7.66, 36.63], [2.78, 6.81, 36.16], [2.78, 8.5, 34.75], [4.21, 7.66, 33.35], [2.78, 6.81, 32.87], [4.21, 7.67, 31.56], [2.78, 6.81, 31.11], [2.76, 8.5, 29.64], [4.28, 7.73, 28.36], [2.89, 6.83, 27.66], [2.78, 5.09, 46.7], [1.35, 4.24, 46.35], [1.35, 5.95, 44.9], [2.78, 5.12, 43.49], [1.35, 4.27, 43.02], [2.78, 5.12, 41.72], [1.35, 4.27, 41.24], [1.35, 5.97, 39.84], [2.78, 5.12, 38.43], [1.35, 4.27, 37.96], [2.78, 5.12, 36.63], [1.35, 4.27, 36.16], [1.35, 5.97, 34.75], [2.78, 5.12, 33.35], [1.35, 4.27, 32.87], [2.78, 5.11, 31.58], [1.35, 4.27, 31.09], [1.43, 5.93, 29.67], [2.79, 5.11, 28.22], [1.28, 4.32, 27.63]], "largest_force_eV_per_A": 0.065}, "notes_on_the_results": {"warnings": ["LaInO₃'s bare levels, and so the dipole, are those of its partly filled plane, and may be far from a real surface's. So may the line-up, where the crystals hardly bond."]}, "run_times": ["structure search with the learned potential PET-MAD and D3 (240 atoms): 467 s on 16 vCPUs (Intel Xeon).", "r²SCAN+rVV10 potentials and edges of a bulk crystal in our DFT code, 2 runs (5 to 20 atoms): 4 to 13 s each on 16 vCPUs (AMD EPYC).", "HSE06 band edges of a bulk crystal in our DFT code (20 atoms): 16 s on 60 vCPUs (AMD EPYC).", "HSE06 band edges of a bulk crystal in our DFT code (5 atoms): 5 s on 16 vCPUs (AMD EPYC).", "r²SCAN+rVV10 relaxation of a slab in our DFT code, 5 runs (80 to 240 atoms): 64 to 709 s each on 16 vCPUs (AMD EPYC, Intel Xeon).", "r²SCAN+rVV10 single point of a slab in our DFT code, 5 runs (80 to 240 atoms): 37 to 191 s each on 16 vCPUs (AMD EPYC, Intel Xeon)."]}